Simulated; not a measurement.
{"material": "F-43m BP(110) on Pnma LaScO₃(100)", "family": "junctions of semiconductors and insulators", "design": {"substrate": "LaScO3", "film": "BP", "fit": 1}, "method": "One abrupt interface between two stoichiometric slabs in vacuum, at 0 K, with the film strained to the substrate. Indices are on the axes of each space group's standard setting. Each crystal was relaxed beforehand in r²SCAN+rVV10 in VASP. The learned potential PET-MAD ranked its faces and endings, and with D3 chose the arrangement, and but for magnetic metals and some other magnets set the film's thinning and inner displacements and each slab's far face, which DFT holds as they are. r²SCAN+rVV10 in our DFT code (PAW, 480 eV, dipole correction) relaxed up to 6 Å on each side of the interface, and the same atoms of each slab alone, for up to three pairs of endings. The values are those of the pair with the highest work of separation less the cost of its two cuts, which is the potential's less what the bare slabs gain in DFT. Band edges are those of the unstrained bulk crystals in HSE06, plus any spin–orbit shift from r²SCAN in VASP, lined up by the atoms' potentials in each slab's middle, and followed to the interface along any field there.", "check_against_measurements": {"summary": "The valence offsets were compared with published measurements on 103 pairs, whatever face was measured, and the conduction offsets on 40, many of them derived from measured gaps. They were 0.91 and 0.93 eV off (root mean square). Half of the valence offsets were within 0.38 eV, but 19 missed by over 1 eV, and the worst by 3.9 eV. Sorted afterwards, those with a face that is said to be made neutral by a partly filled plane, or with a warning of a field, did no better than predicting no change, and those with a gap of over 6 eV were about 1.2 eV off. The work and the dipole are unchecked. About a fifth of the library was added after this comparison: most of its magnets, ordered alloys and semimetals, every crystal of over 24 atoms, and those with Pr, Nd or a noble gas.", "properties": {"valence offset": {"bar": "missed, with a mean error in a change of 0.92 eV, against a bar of 0.35 and 1.76 for predicting no change", "least_change_taken_as_resolved": "0.95 eV"}, "conduction offset": {"bar": "missed, with a mean error in a change of 0.70 eV, against a bar of 0.35 and 1.42 for predicting no change", "least_change_taken_as_resolved": "0.95 eV"}}}, "known_limit": "Our DFT code often warns that a k-mesh, which is shifted off Γ, lacks the crystal's symmetry. For 107 bulk crystals with that warning, the HSE06 gaps were within 0.1 eV of VASP's. Its effect on the slabs is untested.", "warnings": ["Nothing tests how far the two crystals would react in time, or whether this interface could be grown. Other faces, endings or oxygen contents can give very different values."], "caution": "Some of these results are doubtful; see the notes after them.", "substrate": {"formula": "LaScO3", "space_group": "Pnma", "lattice_lengths_A": [5.786, 8.083, 5.672], "face": "(100)", "cells_in_the_ending": 1, "outer_planes_before_relaxing": "O₂, LaSc₂O at 1.1 Å, LaO at 1.4 Å, O₂ at 2.4 Å", "on_the_relaxed_bare_face": "each element's outermost atom lies at a depth of 0.0 Å for O, 0.7 Å for La and 0.9 Å for Sc", "hse06_gap_eV": 5.84, "r2scan_rvv10_gap_without_spin_orbit_coupling_eV": 4.51, "spin_orbit_coupling_included": true, "bare_ionisation_energy_eV": 6.96, "bare_electron_affinity_eV": 1.12}, "film": {"formula": "BP", "space_group": "F-43m", "lattice_lengths_A": [4.527, 4.527, 4.527], "face": "(110)", "cells_in_the_ending": 1, "outer_planes_before_relaxing": "BP, BP at 1.6 Å", "on_the_relaxed_bare_face": "each element's outermost atom lies at a depth of 0.0 Å for P and 0.4 Å for B", "note": "The lattice lengths are the unstrained crystal's, and the bare levels the strained film's.", "hse06_gap_eV": 1.95, "r2scan_rvv10_gap_without_spin_orbit_coupling_eV": 1.38, "spin_orbit_coupling_included": false, "bare_ionisation_energy_eV": 6.31, "bare_electron_affinity_eV": 4.36}, "fit": "3 cells of BP(110) on 1 of LaScO₃(100), with [1-1-2] along [001], in 45.8 Å² and 154 atoms; the film is strained by +3.1% and +2.3% in the plane and −0.7% along its normal", "values": {"valence_offset_eV": 2.98, "conduction_offset_eV": -0.91, "work_of_separation_J_per_m2": 1.94, "shortest_distance_across_A": 1.46, "interface_dipole_eV": 2.33, "alignment": "straddling (type I), with the lower conduction edge in BP and the higher valence edge in BP"}, "standard_errors": {}, "definitions": {"valence_offset_eV": "The film's valence edge less the substrate's.", "conduction_offset_eV": "The film's conduction edge less the substrate's.", "work_of_separation_J_per_m2": "The energy to part the interface into two relaxed slabs, with the film still strained.", "shortest_distance_across_A": "The shortest distance between an atom of the substrate and one of the film.", "interface_dipole_eV": "How far joining raises the film's levels against the substrate's, from where a common vacuum level puts them."}, "search": ["the learned potential PET-MAD, with D3's dispersion, relaxed 32 placings, and has a work of separation of 2.04 J/m² for this one", "LaScO₃ ends, before relaxing and in one cell of its face, in O₂, LaSc₂O at 1.1 Å, LaO at 1.4 Å, O₂ at 2.4 Å", "BP ends, before relaxing and in one cell of its face, in BP, BP at 1.6 Å"], "other_endings": [], "bonding": "shortest distance across 1.46 Å (B–O, the film's atom first); contacts within 1.17 times their covalent radii and 0.7 Å of both atoms' shortest: B–O 4.4 per nm² at 1.46 Å, P–Sc 4.4 per nm² at 2.71–2.81 Å, P–La 4.4 per nm² at 2.86–3.30 Å", "structure": {"cell_A": [[5.672, 0.0, 0.0], [0.0, 8.083, 0.0], [0.0, 0.0, 56.0]], "symbols": "O O La O Sc Sc O La O O O O La O Sc Sc O La O O O O La O Sc Sc O La O O O O La O Sc Sc O La O O O O La O Sc Sc O La O O O O La O Sc Sc O La O O O O La O Sc Sc O La O O B P B P B P B P B P B P B P B P B P B P B P B P B P B P B P B P B P B P B P B P B P B P B P B P B P B P B P B P B P B P B P B P B P B P B P B P B P B P B P B P B P B P", "substrate_atoms": 70, "positions_from_the_learned_potential_A": [[3.72, 3.93, 7.3], [3.72, 0.12, 7.31], [2.95, 6.07, 8.02], [0.51, 2.02, 7.94], [5.5, 0.1, 8.24], [5.5, 3.95, 8.24], [5.27, 6.06, 8.32], [2.81, 2.03, 8.33], [1.64, 4.44, 9.34], [1.64, 7.68, 9.34], [4.56, 3.64, 9.96], [4.56, 0.4, 9.96], [0.1, 6.06, 10.78], [2.28, 2.02, 10.86], [2.81, 0.01, 11.04], [2.81, 4.03, 11.05], [3.38, 6.06, 11.18], [5.62, 2.02, 11.36], [1.16, 4.47, 12.24], [1.16, 7.66, 12.24], [3.99, 3.61, 12.77], [3.99, 0.43, 12.77], [2.77, 6.06, 13.7], [0.56, 2.02, 13.77], [0.0, 0.0, 13.96], [0.0, 4.04, 13.96], [5.11, 6.06, 14.14], [2.9, 2.02, 14.21], [1.68, 4.47, 15.14], [1.68, 7.66, 15.14], [4.52, 3.61, 15.67], [4.52, 0.43, 15.67], [0.06, 6.06, 16.59], [2.27, 2.02, 16.66], [2.84, 0.0, 16.85], [2.84, 4.04, 16.85], [3.4, 6.06, 17.04], [5.61, 2.02, 17.1], [1.16, 4.47, 18.03], [1.16, 7.66, 18.03], [3.99, 3.61, 18.56], [3.99, 0.43, 18.56], [2.77, 6.06, 19.49], [0.56, 2.02, 19.55], [0.0, 0.0, 19.74], [0.0, 4.04, 19.74], [5.11, 6.06, 19.93], [2.9, 2.02, 19.99], [1.68, 4.47, 20.92], [1.68, 7.66, 20.92], [4.53, 3.64, 21.46], [4.5, 0.47, 21.36], [0.07, 6.05, 22.5], [2.34, 2.01, 22.49], [2.89, 8.04, 22.55], [2.84, 4.06, 22.58], [3.37, 6.05, 22.77], [5.63, 2.04, 22.8], [1.15, 4.29, 23.74], [1.51, 7.82, 24.12], [3.93, 3.68, 24.39], [4.25, 0.48, 24.04], [2.93, 6.03, 25.3], [0.4, 2.03, 25.36], [5.58, 8.03, 25.51], [0.02, 4.1, 25.44], [5.25, 6.08, 24.99], [2.74, 1.85, 25.28], [1.65, 4.61, 26.65], [3.77, 7.92, 26.6], [1.93, 2.78, 48.25], [0.22, 1.97, 48.7], [4.96, 2.65, 47.03], [3.11, 1.94, 47.03], [2.11, 2.65, 45.43], [0.23, 1.97, 45.43], [4.94, 2.65, 43.84], [3.06, 1.97, 43.84], [2.11, 2.65, 42.25], [0.23, 1.97, 42.25], [4.94, 2.65, 40.66], [3.06, 1.97, 40.66], [2.11, 2.65, 39.07], [0.23, 1.97, 39.07], [4.94, 2.65, 37.48], [3.06, 1.97, 37.48], [2.11, 2.65, 35.89], [0.23, 1.97, 35.89], [4.94, 2.65, 34.3], [3.06, 1.97, 34.3], [2.11, 2.65, 32.73], [0.23, 1.96, 32.72], [4.94, 2.65, 31.13], [3.07, 1.97, 31.16], [2.1, 2.69, 29.62], [0.29, 1.93, 29.54], [4.78, 2.8, 28.33], [3.1, 1.98, 28.13], [3.82, 5.47, 48.25], [2.11, 4.66, 48.7], [1.17, 5.34, 47.03], [5.0, 4.64, 47.03], [4.0, 5.35, 45.43], [2.12, 4.67, 45.43], [1.16, 5.34, 43.84], [4.95, 4.66, 43.84], [4.0, 5.34, 42.25], [2.12, 4.66, 42.25], [1.16, 5.34, 40.66], [4.95, 4.66, 40.66], [4.0, 5.34, 39.07], [2.12, 4.66, 39.07], [1.16, 5.34, 37.48], [4.95, 4.66, 37.48], [4.0, 5.34, 35.89], [2.12, 4.66, 35.89], [1.16, 5.34, 34.3], [4.95, 4.66, 34.3], [4.0, 5.34, 32.71], [2.11, 4.66, 32.71], [1.15, 5.35, 31.12], [4.94, 4.67, 31.12], [3.96, 5.36, 29.55], [2.1, 4.67, 29.54], [1.16, 5.24, 27.88], [4.89, 4.67, 27.95], [0.04, 0.08, 48.25], [4.01, 7.36, 48.7], [3.06, 8.04, 47.03], [1.22, 7.33, 47.03], [0.22, 8.04, 45.43], [4.01, 7.36, 45.43], [3.05, 8.04, 43.84], [1.17, 7.36, 43.84], [0.22, 8.04, 42.25], [4.01, 7.36, 42.25], [3.05, 8.04, 40.66], [1.17, 7.36, 40.66], [0.22, 8.04, 39.07], [4.01, 7.36, 39.07], [3.05, 8.04, 37.48], [1.17, 7.36, 37.48], [0.22, 8.04, 35.89], [4.01, 7.36, 35.89], [3.05, 8.04, 34.3], [1.17, 7.36, 34.3], [0.23, 8.04, 32.7], [4.01, 7.36, 32.7], [3.07, 8.04, 31.1], [1.19, 7.36, 31.1], [0.26, 8.0, 29.48], [4.05, 7.35, 29.5], [3.13, 8.07, 27.91], [1.22, 7.35, 27.84]], "relaxed_positions_A": [[3.72, 3.93, 7.3], [3.72, 0.12, 7.31], [2.95, 6.07, 8.02], [0.51, 2.02, 7.94], [5.5, 0.1, 8.24], [5.5, 3.95, 8.24], [5.27, 6.06, 8.32], [2.81, 2.03, 8.33], [1.64, 4.44, 9.34], [1.64, 7.68, 9.34], [4.56, 3.64, 9.96], [4.56, 0.4, 9.96], [0.1, 6.06, 10.78], [2.28, 2.02, 10.86], [2.81, 0.01, 11.04], [2.81, 4.03, 11.05], [3.38, 6.06, 11.18], [5.62, 2.02, 11.36], [1.16, 4.47, 12.24], [1.16, 7.66, 12.24], [3.99, 3.61, 12.77], [3.99, 0.43, 12.77], [2.77, 6.06, 13.7], [0.56, 2.02, 13.77], [0.0, 0.0, 13.96], [0.0, 4.04, 13.96], [5.11, 6.06, 14.14], [2.9, 2.02, 14.21], [1.68, 4.47, 15.14], [1.68, 7.66, 15.14], [4.52, 3.61, 15.67], [4.52, 0.43, 15.67], [0.06, 6.06, 16.59], [2.27, 2.02, 16.66], [2.84, 0.0, 16.85], [2.84, 4.04, 16.85], [3.4, 6.06, 17.04], [5.61, 2.02, 17.1], [1.16, 4.47, 18.03], [1.16, 7.66, 18.03], [3.99, 3.61, 18.56], [3.99, 0.43, 18.56], [2.77, 6.06, 19.49], [0.56, 2.02, 19.55], [0.0, 0.0, 19.74], [0.0, 4.04, 19.74], [5.11, 6.06, 19.93], [2.9, 2.02, 19.99], [1.68, 4.47, 20.92], [1.68, 7.66, 20.92], [4.53, 3.64, 21.46], [4.51, 0.45, 21.38], [0.06, 6.07, 22.51], [2.34, 2.02, 22.47], [2.89, 8.06, 22.57], [2.85, 4.06, 22.58], [3.35, 6.05, 22.77], [5.63, 2.03, 22.83], [1.16, 4.28, 23.76], [1.45, 7.84, 24.09], [3.93, 3.68, 24.38], [4.21, 0.48, 24.07], [2.9, 6.06, 25.29], [0.36, 2.03, 25.4], [5.55, 8.04, 25.53], [0.01, 4.11, 25.45], [5.25, 6.08, 24.99], [2.7, 1.91, 25.32], [1.68, 4.58, 26.65], [3.79, 7.89, 26.63], [1.98, 2.73, 48.29], [0.27, 1.92, 48.74], [5.0, 2.6, 47.07], [3.15, 1.9, 47.07], [2.15, 2.61, 45.47], [0.27, 1.93, 45.47], [4.99, 2.6, 43.88], [3.11, 1.92, 43.88], [2.15, 2.6, 42.29], [0.27, 1.92, 42.29], [4.99, 2.6, 40.7], [3.11, 1.92, 40.7], [2.15, 2.6, 39.11], [0.27, 1.92, 39.11], [4.99, 2.6, 37.52], [3.11, 1.92, 37.52], [2.15, 2.6, 35.93], [0.27, 1.92, 35.93], [4.99, 2.6, 34.34], [3.11, 1.92, 34.34], [2.15, 2.61, 32.76], [0.27, 1.92, 32.75], [4.97, 2.61, 31.16], [3.1, 1.92, 31.19], [2.13, 2.65, 29.65], [0.33, 1.87, 29.57], [4.82, 2.73, 28.39], [3.12, 1.94, 28.14], [3.87, 5.43, 48.29], [2.16, 4.62, 48.74], [1.22, 5.3, 47.07], [5.04, 4.59, 47.07], [4.04, 5.3, 45.47], [2.16, 4.62, 45.47], [1.21, 5.3, 43.88], [5.0, 4.62, 43.88], [4.04, 5.3, 42.29], [2.16, 4.62, 42.29], [1.21, 5.3, 40.7], [5.0, 4.62, 40.7], [4.04, 5.3, 39.11], [2.16, 4.62, 39.11], [1.21, 5.3, 37.52], [5.0, 4.62, 37.52], [4.04, 5.3, 35.93], [2.16, 4.62, 35.93], [1.21, 5.3, 34.34], [5.0, 4.62, 34.34], [4.04, 5.3, 32.75], [2.16, 4.62, 32.74], [1.19, 5.31, 31.15], [4.99, 4.62, 31.15], [4.0, 5.31, 29.59], [2.14, 4.63, 29.56], [1.2, 5.18, 27.89], [4.93, 4.61, 28.0], [0.08, 0.04, 48.29], [4.05, 7.31, 48.74], [3.11, 7.99, 47.07], [1.26, 7.29, 47.07], [0.26, 8.0, 45.47], [4.05, 7.31, 45.47], [3.1, 7.99, 43.88], [1.22, 7.31, 43.88], [0.26, 7.99, 42.29], [4.05, 7.31, 42.29], [3.1, 7.99, 40.7], [1.22, 7.31, 40.7], [0.26, 7.99, 39.11], [4.05, 7.31, 39.11], [3.1, 7.99, 37.52], [1.22, 7.31, 37.52], [0.26, 7.99, 35.93], [4.05, 7.31, 35.93], [3.1, 7.99, 34.34], [1.22, 7.31, 34.34], [0.27, 7.99, 32.73], [4.05, 7.31, 32.74], [3.11, 7.99, 31.14], [1.23, 7.31, 31.14], [0.29, 7.94, 29.52], [4.08, 7.3, 29.54], [3.16, 8.03, 27.95], [1.25, 7.3, 27.87]], "largest_force_eV_per_A": 0.071}, "notes_on_the_results": {"warnings": ["The joined cell has rearranged, moving an atom of O in LaScO₃ by 2.1 Å, and another search could end elsewhere."]}, "run_times": ["structure search with the learned potential PET-MAD and D3 (154 atoms): 314 s on 16 vCPUs (Intel Xeon).", "r²SCAN+rVV10 potentials and edges of a bulk crystal in our DFT code, 2 runs (2 to 20 atoms): 6 to 11 s each on 16 vCPUs (AMD EPYC, Intel Xeon).", "HSE06 band edges of a bulk crystal in our DFT code (20 atoms): 10 s on 60 vCPUs (AMD EPYC).", "HSE06 band edges of a bulk crystal in our DFT code (2 atoms): 7 s on 16 vCPUs (Intel Xeon).", "r²SCAN+rVV10 relaxation of a slab in our DFT code, 3 runs (70 to 154 atoms): 48 to 461 s each on 16 vCPUs (AMD EPYC, Intel Xeon).", "r²SCAN+rVV10 single point of a slab in our DFT code, 3 runs (70 to 154 atoms): 41 to 191 s each on 16 vCPUs (AMD EPYC)."]}